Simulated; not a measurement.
{"formula": "Rb2VO2F3", "space_group": "Pnma", "property": "band gap", "method": {"name": "HSE06, without phonons or spin–orbit coupling, but for the values that name the coupling", "program": "dft"}, "notes": ["Coordinates of k are in the reciprocal axes of the conventional cell."], "structure": {"cell": {"a": 7.551, "b": 5.813, "c": 11.807}, "sites": [["Rb", "4c", 0.0218, 0.25, 0.2169], ["Rb", "4c", 0.3203, 0.25, 0.9125], ["V", "4c", 0.3063, 0.25, 0.5728], ["O", "8d", 0.1901, 0.0297, 0.6157], ["F", "4a", 0, 0, 0], ["F", "4c", 0.2284, 0.25, 0.4206], ["F", "4c", 0.4759, 0.25, 0.6871]], "relaxed_in": "r²SCAN", "starting_structure": "a guess, made by putting other elements into another crystal's structure, and relaxing or resizing it with learned potentials"}, "values": {"band_gap_eV": 4.81, "gap_type": "direct", "valence_top_at": "Γ", "conduction_bottom_at": "Γ", "least_direct_gap_eV": 4.81, "band_gap_with_spin_orbit_eV": 4.81}, "ground_state": {"method": "r²SCAN", "program": "dft", "energy_above_hull_meV_per_atom": 0, "band_gap_eV": 3.42, "magnetic_order": "none"}, "notes_on_the_results": {"notes": ["The conduction bands are as low at the zone-boundary point k = (0, 0, 0.5), to within 0.01 eV.", "Spin–orbit coupling doesn't change the gap in r²SCAN on this structure, and so is taken not to change HSE06's."], "on_the_method": {"known_error": "In our tests on 35 oxides of early transition metals to which it gave over 4 eV, HSE06's gap was always wider than the measured one, mostly an edge of absorption, by 1.0 eV on average."}}, "run_times": {"this_property": ["HSE06 single point with band energies (32 atoms, 18 k-points, bands at 6 k-points): 54 s on 16 vCPUs (Intel Xeon).", "r²SCAN+SOC single point with band energies (32 atoms, 16 k-points, with a search for the band edges over many further k-points): 16 s on 16 vCPUs (AMD EPYC).", "Together these used 19 vCPU-minutes.", "Of these, the runs added for a study of the band edges with spin–orbit coupling (methods run: r²SCAN+SOC) used 4.3 vCPU-minutes.", "A calculation may also rest on runs that weren't added for it."]}}